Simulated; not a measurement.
{"property": "segregation of a dopant, solute or vacancy to a planar fault", "host": "SiC", "host_structure": "4H", "fault": "single Shockley stacking fault (3,1) on (0 0 0 1)", "guest": "P on a site of Si, at a charge of +1", "series": ["Guests on sites of Si at the single Shockley stacking fault (3,1) on (0 0 0 1) in 4H-SiC"], "definition": "A segregation energy is that of the cell with the guest at a site, less that with it at the reference, 13.5 Å from the fault's middle. A negative one means that the fault binds the guest. The fault's numbers are Zhdanov's, counted towards the Si face. The cell has a uniform background of opposite charge, and no free carriers. The record is for this charge alone, which needn't be the stable one. The fault is polar: in r²SCAN an electron's potential energy steps by −0.009 eV across it, as the height rises towards the cation face. So a positive guest lies 0.009 eV higher anywhere above the fault, until free carriers screen the step. Its energies are shifted to count from the crystal on the other side, with the repeated cell's own field taken out. Every method takes r²SCAN's step, so they agree more than they otherwise would. The perfect crystal has two unlike sites, and the reference is the lower, which is cubic. Far from the fault the hexagonal one lies 0.046 eV higher in r²SCAN, and that much of such a site's energy isn't the fault's doing.", "method": "r²SCAN in VASP 6.6.1, with plane waves and PAW, in a fixed periodic cell of 288 sites, in which the faults lie 30 Å apart and the guest 10.7 Å from its images. The learned potential PET-MAD, which knows no charge, relaxed 24 starts, with the guest or its neighbours pushed off each site. r²SCAN relaxed every atom, from each ideal site, shaken and without symmetry. It took the PAW files C, Si and P, and our own optimiser moved the atoms. Any Bader charges are critic2's, on VASP's grid, and any moments are within the PAW spheres. The plane waves had a cutoff of 500 eV, with Gaussian smearing of 0.01 eV, and energies are taken to zero width. The k-mesh was 2×2×1, shifted off Γ. Each final structure was run with and without spin, unless it had closed shells and a gap of over 0.4 eV, and the lower state kept. HSE06 and PBEsol repeated the main sites as single points on r²SCAN's structures, at 500 and 500 eV. The structures were scaled by 1.001 for PBEsol, which brings the pure host to that functional's own volume. HSE06 began from r²SCAN's spin, at the one k-point (¼, ¼, ¼) and with a coarser grid for the orbitals, and its energies add r²SCAN's change from those to its own mesh and grid. There is no spin–orbit coupling, and no vibration or temperature. Neighbours are listed out to 2.30 Å, or to 1.22 times the nearest one's distance if that is more. The clean fault's and the perfect crystal's values are from smaller cells, with their own meshes and cutoffs. VASP's warning BRMIX is harmless where it comes from starting a charged cell with neutral atoms' densities.", "known_errors": "No segregation energy has been checked against a measurement. Wider or longer cells moved ten guests' energies by 0.003 eV (3%) on average, and at most by 0.019. A search with about three times the starts, and harder shakes, changed one of 32 cases drawn at random by over 0.01 eV: an interstitial H, by 0.08. None of those guests had a lone pair. Any checks and tests that are quoted were made in another program, our DFT code, on like cells. On 33 cases in semiconductors, the two programs' segregation energies differed on average by 0.005 eV (2%) in r²SCAN and 0.004 (2%) in HSE06, and at most by 0.04 of 1.5 eV.", "segregation_energy_on_the_site_nearest_the_fault's_middle_eV": {"r2SCAN": 0.04, "HSE06": 0.04, "PBEsol": 0.039}, "agreement": "The methods agree on the sign. They span 0.001, or 3% of their mean size.", "lowest_site_near_the_fault": {"height_ang": -3.47, "segregation_energy_eV": {"r2SCAN": 0.0, "HSE06": -0.001, "PBEsol": -0.001}}, "sites": [{"height_ang": -0.95, "segregation_energy_eV": {"r2SCAN": 0.04, "HSE06": 0.04, "PBEsol": 0.039}, "r2SCAN": {"without_the_guest": {"stacking": "cubic", "neighbours_ang": "3 C at 1.883, 1 C at 1.888"}, "neighbours_ang": "4 C at 1.819", "move_off_the_site_ang": 0.0, "bader_charge_e": 2.1, "gap_on_a_mesh_that_misses_the_band_edges_eV": 2.25}}, {"height_ang": 1.57, "segregation_energy_eV": {"r2SCAN": 0.115, "HSE06": 0.12, "PBEsol": 0.115}, "r2SCAN": {"without_the_guest": {"stacking": "hexagonal", "neighbours_ang": "3 C at 1.884, 1 C at 1.893"}, "neighbours_ang": "3 C at 1.819, 1 C at 1.829", "move_off_the_site_ang": 0.0, "bader_charge_e": 2.1, "gap_on_a_mesh_that_misses_the_band_edges_eV": 2.3}}, {"height_ang": -3.47, "segregation_energy_eV": {"r2SCAN": 0.0, "HSE06": -0.001, "PBEsol": -0.001}, "r2SCAN": {"without_the_guest": {"stacking": "cubic", "neighbours_ang": "3 C at 1.882, 1 C at 1.888"}, "neighbours_ang": "4 C at 1.817", "move_off_the_site_ang": 0.0, "bader_charge_e": 2.1, "gap_on_a_mesh_that_misses_the_band_edges_eV": 2.33}}, {"height_ang": 4.09, "segregation_energy_eV": {"r2SCAN": 0.079}, "r2SCAN": {"without_the_guest": {"stacking": "hexagonal", "neighbours_ang": "3 C at 1.884, 1 C at 1.893"}, "neighbours_ang": "3 C at 1.818, 1 C at 1.828", "move_off_the_site_ang": 0.0, "bader_charge_e": 2.1, "gap_on_a_mesh_that_misses_the_band_edges_eV": 2.44}}, {"height_ang": -13.54, "role": "the reference", "stands_at_eV": 0.0, "r2SCAN": {"without_the_guest": {"stacking": "cubic", "neighbours_ang": "3 C at 1.882, 1 C at 1.888"}, "neighbours_ang": "4 C at 1.817", "move_off_the_site_ang": 0.0, "bader_charge_e": 2.1, "gap_on_a_mesh_that_misses_the_band_edges_eV": 2.65}}, {"height_ang": 14.16, "segregation_energy_eV": {"r2SCAN": 0.055}, "r2SCAN": {"without_the_guest": {"stacking": "hexagonal", "neighbours_ang": "3 C at 1.885, 1 C at 1.894"}, "neighbours_ang": "3 C at 1.820, 1 C at 1.830", "move_off_the_site_ang": 0.0, "bader_charge_e": 2.1, "gap_on_a_mesh_that_misses_the_band_edges_eV": 2.66}}], "clean_fault_r2SCAN": {"energy_mJ_per_m2": 15.1, "expansion_along_the_normal_ang": 0.001, "volume_for_each_site_ang3": 10.32}, "perfect_crystal_r2SCAN": {"space_group": "P6_3mc (186)", "unstrained_cell_to_which_the_indices_refer": {"a_ang": 3.076, "b_ang": 3.076, "c_ang": 10.071, "alpha": 90.0, "beta": 90.0, "gamma": 120.0}, "bulk_modulus_at_fixed_shape_and_sites_GPa": 228, "unstrained_gap_on_its_own_denser_mesh_eV": 2.61}, "structures_r2SCAN": {"about": "The atoms are those nearest the guest, in Å from it, with z along the fault's normal.", "cell_ang": [[9.228, -5.328, 0.0], [0.0, 10.655, 0.0], [-1.538, -0.888, 30.214]], "at_a_height_of_-0.95_ang": ["P 0.000 0.000 0.000", "C -1.485 -0.857 -0.605", "C 0.000 1.715 -0.605", "C 1.485 -0.857 -0.605", "C 0.000 0.000 1.820", "Si -1.527 -2.676 0.010", "Si 1.554 2.660 0.010", "Si 3.081 0.016 0.011", "Si 1.527 -2.676 0.011", "Si -3.081 0.016 0.011", "Si -1.554 2.660 0.011", "Si -1.528 -0.882 -2.533", "Si 0.000 1.764 -2.533", "Si 1.527 -0.882 -2.533", "Si -1.552 0.896 2.515", "Si 0.000 -1.792 2.515", "Si 1.552 0.896 2.515"], "at_the_reference": ["P 0.000 0.000 0.000", "C -1.483 -0.856 -0.605", "C 0.000 1.712 -0.605", "C 1.483 -0.857 -0.605", "C -0.001 -0.001 1.819", "Si 1.554 2.660 0.008", "Si 3.080 0.015 0.009", "Si -1.527 -2.676 0.008", "Si 1.526 -2.676 0.008", "Si -3.081 0.016 0.008", "Si -1.554 2.660 0.008", "Si 1.552 0.896 2.513", "Si 0.000 -1.793 2.513", "Si -1.553 0.896 2.512", "Si -1.529 -0.883 -2.538", "Si 0.000 1.766 -2.538", "Si 1.530 -0.883 -2.538", "C 0.000 0.000 -3.159"]}, "run_times": ["r²SCAN relaxation of the perfect crystal, in VASP (8 atoms): 614 s on 16 vCPUs (AMD EPYC).", "r²SCAN relaxation of a fault, with single points of it and of the perfect crystal, in VASP, 2 runs (24 to 40 atoms): 473 to 1,213 s each on 32 vCPUs (AMD EPYC).", "a search of a guest's sites and forms on the learned potential PET-MAD (288 atoms): 207 s on 16 vCPUs (AMD EPYC).", "r²SCAN runs of the wide cell without a guest, in VASP, 2 runs (288 atoms): 738 to 6,084 s each on 32 vCPUs (AMD EPYC, Intel Xeon).", "r²SCAN relaxation and single point of a guest at one site, in VASP, 6 runs (288 atoms): 3,725 to 6,007 s each on 32 vCPUs (AMD EPYC, Intel Xeon).", "HSE06 single points on r²SCAN's structures, in VASP, 4 runs (288 atoms): 2,497 to 3,755 s each on 32 vCPUs (AMD EPYC, Intel Xeon).", "PBEsol search for the perfect crystal's volume, in VASP (8 atoms): 41 s on 16 vCPUs (AMD EPYC).", "PBEsol single points on r²SCAN's structures, in VASP, 4 runs (288 atoms): 311 to 453 s each on 32 vCPUs (AMD EPYC, Intel Xeon)."]}